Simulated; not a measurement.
{"formula": "Pd8Pt2Sb", "space_group": "C2/m", "property": "plasma frequency and Fermi velocity", "method": {"name": "r²SCAN", "program": "The DFT code and BoltzTraP2 26.3.1", "known_error": "In our tests on 28 metals, its plasma frequencies missed the measured ones by 13% in the median and were mostly too high, most of all in the magnets Fe and FeSn, at 1.7 and 2.6 times the measured."}, "notes": ["The sums over the Fermi surface are at 300 K, without spin–orbit coupling. The plasma frequency is Drude's, unscreened. All electrons are taken to have one mean free path λ, which isn't calculated. Correlations that make electrons heavier are left out."], "caution": "Some of these results are doubtful; see the notes after them.", "values": {"plasma_frequency_eV": 3.53, "rms_fermi_velocity_1e5_m_per_s": 2.65, "resistivity_times_mean_free_path_1e-16_ohm_m2": 12.7, "lowest_plasma_frequency_eV": 3.12, "highest_plasma_frequency_eV": 3.75, "resistivity_times_mean_free_path_along_best_axis_1e-16_ohm_m2": 11.5, "resistivity_times_mean_free_path_along_worst_axis_1e-16_ohm_m2": 15.2}, "structure": {"cell": {"a": 14.234, "b": 3.981, "c": 6.149, "beta": 104.15}, "sites": [["Pd", "4i", 0.0911, 0, 0.4521], ["Pd", "4i", 0.1823, 0, 0.9074], ["Pd", "4i", 0.363, 0, 0.8189], ["Pd", "4i", 0.4541, 0, 0.2727], ["Pt", "4i", 0.2736, 0, 0.3669], ["Sb", "2a", 0, 0, 0]], "relaxed_in": "r²SCAN", "starting_structure": "a guess, made by putting other elements into another crystal's structure, and relaxing or resizing it with learned potentials"}, "ground_state": {"method": "r²SCAN", "program": "dft", "energy_above_hull_meV_per_atom": 7, "magnetic_order": "none"}, "notes_on_the_results": {"notes": ["The plasma frequency is 3.75 eV at 12° from the normal to the ab plane, 3.68 along b and 3.12 at 12° from a, with a root mean square of 3.53. On their own k-mesh, these sums have 1.04 states per eV and atom at the Fermi level.", "The resistivity times λ is 11.5 × 10⁻¹⁶ Ω m² at 11° from the normal to the ab plane, 11.9 along b and 15.2 at 11° from a, with a harmonic mean of 12.7.", "A check of the slopes at some points suggests that the interpolation makes the plasma frequency about 5% too low."]}, "run_times": {"this_property": ["r²SCAN single point with band energies, 40 runs (11 atoms, 280 k-points): from 12 s (bands at 128 k-points) to 36 s (bands at 857 k-points) on 16 vCPUs (AMD EPYC), summing to 17 min.", "BoltzTraP2, band interpolation and Boltzmann transport, 4 runs (11 atoms, 9 bands): from 3 s (128 irreducible k-points) to 31 s (2,691 irreducible k-points) on 4 vCPUs (AMD EPYC), summing to 46 s.", "BoltzTraP2, band interpolation and Boltzmann transport, 2 runs (11 atoms, 9 bands): 3.1 min (7,454 irreducible k-points) and 13 min (15,425 irreducible k-points) on 32 vCPUs (AMD EPYC).", "Together these used 13 vCPU-hours."]}}